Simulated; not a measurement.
{"material": "P6₃/mmc V₂AlC(0001) on P4/nmm BiOF(001)", "family": "metals on semiconductors and insulators", "design": {"substrate": "BiOF", "film": "V2AlC", "fit": 1}, "method": "One abrupt interface between two stoichiometric slabs in vacuum, at 0 K, with the film strained to the substrate. Indices are on the axes of each space group's standard setting. Each crystal was relaxed beforehand in r²SCAN+rVV10 in VASP. The learned potential PET-MAD ranked its faces and endings, and with D3 chose the arrangement, and but for magnetic metals and some other magnets set the film's thinning and inner displacements and each slab's far face, which DFT holds as they are. r²SCAN+rVV10 in our DFT code (PAW, 480 eV, dipole correction) relaxed up to 6 Å on each side of the interface, and the same atoms of each slab alone, for up to three pairs of endings. The values are those of the pair with the highest work of separation less the cost of its two cuts, which is the potential's less what the bare slabs gain in DFT. Band edges are those of the unstrained bulk crystals in HSE06, plus any spin–orbit shift, lined up by the atoms' potentials in each slab's middle, and followed to the interface along any field there. The spin–orbit shifts of BiOF are HSE06's own, on that build. They're how far the whole zone's edges move, against the mean potential, when the coupling is turned on.", "check_against_measurements": {"summary": "The barriers were compared with published measurements on 249 pairs, whatever face was measured and with a pair's two barriers related by its measured gap, and were 0.45 eV off for electrons and 0.53 for holes (root mean square), with the largest misses on wide gaps. Their differences between two substrates under one metal beat predicting none, though for electrons only narrowly without the gaps of over 5 eV, but those between two metals on one substrate didn't: they were 0.44 eV off against 0.38, though 70% of those measured at 0.2 eV or more had the right sign. The works were compared with those of 62 pairs, mostly from liquid drops on ceramics or glass and then raised by 28% (the median by which the solid metals' calculated surface energies exceed their liquids' measured surface tensions), and were 0.76 J/m² too high on average, most of all on nitrides, SiC and diamond, and their differences were worse than predicting none (1.04 against 0.54 J/m²). The dipole is unchecked. Where two metals' barriers were calculated to differ by 0.65 eV or more, the measured difference was typically a third of that, so a ranking of metals is the calculation's, and may not hold in real contacts. The 25 electron barriers that were calculated at 0.6 eV or less, with 1.5 eV or more for holes, were 0.5 eV too low on average. About a fifth of the library was added after this comparison: most of its magnets, ordered alloys and semimetals, every crystal of over 24 atoms, and those with Pr, Nd or a noble gas. Eleven electron barriers with those metals, seven of them Cr's, were then 0.77 eV off, or 0.43 without Cr on BN, which was 2.2 eV too low. Three more were stopped unfinished.", "properties": {"electron barrier": {"bar": "missed, with an error in a change of substrate of 0.63 eV, against a bar of 0.40 and 1.31 for predicting no change", "least_change_taken_as_resolved": "0.65 eV"}, "hole barrier": {"bar": "missed, with an error in a change of substrate of 0.80 eV, against a bar of 0.40 and 1.71 for predicting no change", "least_change_taken_as_resolved": "0.8 eV"}}, "failed": {"a barrier's change between two metals on one substrate": "an error of 0.44 eV, against a bar of 0.40 and 0.38 for predicting no change", "work of separation": "an error in a change of 1.04 J/m², against a bar of 0.45 and 0.54 for predicting no change"}}, "known_limit": "Against measurements of liquid metals on crystals with a gap, this method's works of separation did worse than predicting no change. They are those of ideal, clean faces, and can be many times the measured ones, above all on diamond, SiC and nitrides.", "warnings": ["Nothing tests how far the two crystals would react in time, or whether this interface could be grown. Other faces, endings or oxygen contents can give very different values."], "caution": "Some of these results are doubtful; see the notes after them.", "substrate": {"formula": "BiOF", "space_group": "P4/nmm", "lattice_lengths_A": [3.729, 3.729, 6.179], "face": "(001)", "cells_in_the_ending": 1, "outer_planes_before_relaxing": "F, Bi at 0.8 Å, O₂ at 2.1 Å", "on_the_relaxed_bare_face": "each element's outermost atom lies at a depth of 0.0 Å for F, 0.8 Å for Bi and 2.1 Å for O", "hse06_gap_eV": 4.09, "r2scan_rvv10_gap_without_spin_orbit_coupling_eV": 3.78, "spin_orbit_coupling_included": true, "bare_ionisation_energy_eV": 7.47, "bare_electron_affinity_eV": 3.39}, "film": {"formula": "V2AlC", "space_group": "P6_3/mmc", "lattice_lengths_A": [2.88, 2.88, 13.097], "face": "(0001)", "cells_in_the_ending": 1, "outer_planes_before_relaxing": "V, C at 1.1 Å, V at 2.3 Å", "on_the_relaxed_bare_face": "each element's outermost atom lies at a depth of 0.0 Å for V, 1.1 Å for C and 4.4 Å for Al", "note": "The lattice lengths are the unstrained crystal's, and the bare levels the strained film's.", "bare_work_function_eV": 4.96}, "fit": "12 cells of V₂AlC(0001) on 6 of BiOF(001), with [11-20] along [120], in 83.4 Å² and 204 atoms; the film is strained by +1.8% and −4.9% in the plane and +1.0% along its normal", "values": {"electron_barrier_eV": 0.6, "hole_barrier_eV": 3.49, "work_of_separation_J_per_m2": 1.76, "shortest_distance_across_A": 1.99, "interface_dipole_eV": 0.98}, "standard_errors": {}, "definitions": {"electron_barrier_eV": "The substrate's conduction edge less the Fermi level.", "hole_barrier_eV": "The Fermi level less the substrate's valence edge.", "work_of_separation_J_per_m2": "The energy to part the interface into two relaxed slabs, with the film still strained.", "shortest_distance_across_A": "The shortest distance between an atom of the substrate and one of the film.", "interface_dipole_eV": "How far joining raises the film's levels against the substrate's, from where a common vacuum level puts them."}, "search": ["the learned potential PET-MAD, with D3's dispersion, relaxed 32 placings of 2 pairs of endings, and has a work of separation of 2.22 J/m² for this one", "BiOF ends, before relaxing and in one cell of its face, in F, Bi at 0.8 Å, O₂ at 2.1 Å", "V₂AlC ends, before relaxing and in one cell of its face, in V, C at 1.1 Å, V at 2.3 Å"], "other_endings": ["in the same DFT with V₂AlC ending in Al, V at 2.1 Å, which ranks 0.26 J/m² behind: electron barrier 0.29 eV, hole barrier 3.80 eV, dipole +0.63 eV and work of separation 1.44 J/m², with a bare work function of 4.30 eV for V₂AlC and Al–F nearest across (its joined cell's furthest atom, of F, moved 1.42 Å; less sure, for a rearranged joined cell and the start of a reaction or of mixing)"], "bonding": "shortest distance across 1.99 Å (V–F, the film's atom first); contacts within 1.17 times their covalent radii and 0.7 Å of both atoms' shortest: V–F 16.8 per nm² at 1.99–2.25 Å, V–Bi 3.6 per nm² at 2.65–2.91 Å", "structure": {"cell_A": [[3.729, 7.458, 0.0], [-7.458, 7.458, 0.0], [0.0, 0.0, 44.8]], "symbols": "F Bi O O Bi F F Bi O O Bi F F Bi O O Bi F F Bi O O Bi F F Bi O O Bi F F Bi O O Bi F F Bi O O Bi F F Bi O O Bi F F Bi O O Bi F F Bi O O Bi F F Bi O O Bi F F Bi O O Bi F F Bi O O Bi F F Bi O O Bi F F Bi O O Bi F F Bi O O Bi F F Bi O O Bi F F Bi O O Bi F Al V C V Al V C V Al V C V Al V C V Al V C V Al V C V Al V C V Al V C V Al V C V Al V C V Al V C V Al V C V Al V C V Al V C V Al V C V Al V C V Al V C V Al V C V Al V C V Al V C V Al V C V Al V C V Al V C V Al V C V", "substrate_atoms": 108, "positions_from_the_learned_potential_A": [[-1.73, 3.9, 7.29], [-3.83, 5.47, 8.11], [-0.02, 11.16, 9.42], [-1.88, 5.58, 9.42], [-1.91, 3.67, 10.71], [-3.68, 5.67, 11.58], [-1.86, 3.73, 13.46], [-3.73, 5.59, 14.31], [-3.73, 3.73, 15.61], [-1.86, 5.59, 15.61], [-1.86, 3.73, 16.91], [-3.73, 5.59, 17.76], [-1.46, 3.8, 19.6], [-3.78, 5.61, 20.51], [-0.16, 11.14, 21.52], [-1.91, 5.67, 21.64], [-2.19, 3.6, 24.21], [-4.17, 6.12, 25.08], [-1.73, 7.63, 7.29], [-3.83, 9.2, 8.11], [-3.74, 7.44, 9.42], [-1.88, 9.3, 9.42], [-1.91, 7.4, 10.71], [-3.68, 9.4, 11.58], [-1.86, 7.46, 13.46], [-3.73, 9.32, 14.31], [-3.73, 7.46, 15.61], [-1.86, 9.32, 15.61], [-1.86, 7.46, 16.91], [-3.73, 9.32, 17.76], [-2.14, 7.73, 19.68], [-3.73, 9.32, 20.47], [-3.76, 7.45, 21.91], [-1.87, 9.22, 22.02], [-1.91, 7.25, 23.07], [-4.2, 9.23, 24.43], [-1.73, 11.36, 7.29], [-3.83, 12.93, 8.11], [-3.74, 11.16, 9.42], [-1.88, 13.03, 9.42], [-1.91, 11.13, 10.71], [-3.68, 13.12, 11.58], [-1.86, 11.19, 13.46], [-3.73, 13.05, 14.31], [-3.73, 11.19, 15.61], [-1.86, 13.05, 15.61], [-1.86, 11.19, 16.91], [-3.73, 13.05, 17.76], [-2.15, 10.94, 19.66], [-3.83, 13.02, 20.54], [-3.73, 11.2, 22.03], [-5.55, 5.6, 21.94], [-1.71, 11.15, 23.11], [-3.29, 13.42, 25.04], [-5.46, 7.63, 7.29], [-0.1, 1.75, 8.11], [3.71, 7.44, 9.42], [-5.61, 9.3, 9.42], [-5.64, 7.4, 10.71], [0.05, 1.94, 11.58], [-5.59, 7.46, 13.46], [0.0, 1.86, 14.31], [0.0, 0.0, 15.61], [-5.59, 9.32, 15.61], [-5.59, 7.46, 16.91], [0.0, 1.86, 17.76], [-5.4, 7.62, 19.72], [0.01, 1.97, 20.47], [-7.4, 7.51, 21.83], [-5.59, 9.35, 21.94], [-5.61, 7.52, 23.08], [0.41, 1.64, 24.42], [-5.46, 11.36, 7.29], [-0.1, 5.47, 8.11], [-0.02, 3.71, 9.42], [1.84, 5.58, 9.42], [1.82, 3.67, 10.71], [0.05, 5.67, 11.58], [-5.59, 11.19, 13.46], [0.0, 5.59, 14.31], [0.0, 3.73, 15.61], [1.86, 5.59, 15.61], [-5.59, 11.19, 16.91], [0.0, 5.59, 17.76], [-5.38, 11.33, 19.73], [-0.03, 5.5, 20.54], [0.11, 3.75, 21.78], [1.92, 5.68, 22.0], [1.82, 3.73, 23.12], [1.38, 5.98, 25.08], [2.0, 7.63, 7.29], [-0.1, 9.2, 8.11], [-0.02, 7.44, 9.42], [1.84, 9.3, 9.42], [1.82, 7.4, 10.71], [0.05, 9.4, 11.58], [1.86, 7.46, 13.46], [0.0, 9.32, 14.31], [0.0, 7.46, 15.61], [-1.86, 1.86, 15.61], [1.86, 7.46, 16.91], [0.0, 9.32, 17.76], [2.08, 7.09, 19.64], [-0.12, 9.28, 20.5], [-0.01, 7.44, 22.01], [1.84, 9.22, 21.46], [1.93, 7.73, 22.98], [-0.19, 8.38, 25.1], [-5.75, 8.49, 37.51], [-5.62, 6.84, 35.3], [-4.26, 7.67, 34.17], [-5.7, 8.51, 33.01], [-5.57, 6.86, 30.85], [-5.72, 8.51, 28.61], [-4.27, 7.69, 27.47], [-5.62, 6.77, 26.47], [0.16, 3.52, 37.51], [0.28, 1.87, 35.3], [-5.82, 10.16, 34.17], [0.2, 3.54, 33.01], [0.33, 1.89, 30.85], [0.23, 3.5, 28.69], [-5.82, 10.14, 27.42], [0.21, 1.94, 26.32], [-1.4, 6.0, 37.51], [-1.27, 4.35, 35.3], [0.09, 5.19, 34.17], [-1.35, 6.02, 33.01], [-1.22, 4.38, 30.85], [-1.36, 6.03, 28.72], [0.1, 5.19, 27.64], [-1.27, 4.38, 26.53], [-2.95, 8.49, 37.51], [-2.82, 6.84, 35.3], [-1.47, 7.67, 34.17], [-2.9, 8.51, 33.01], [-2.78, 6.86, 30.85], [-2.93, 8.51, 28.67], [-1.47, 7.67, 27.56], [-2.82, 6.78, 26.48], [-3.26, 13.46, 37.51], [-3.13, 11.81, 35.3], [-1.78, 12.65, 34.17], [-3.22, 13.48, 33.01], [-3.09, 11.84, 30.85], [-3.23, 13.5, 28.71], [-1.79, 12.64, 27.57], [-3.13, 11.81, 26.44], [2.64, 8.49, 37.51], [2.77, 6.84, 35.3], [-7.06, 7.67, 34.17], [-1.04, 1.05, 33.01], [2.82, 6.86, 30.85], [-1.03, 1.04, 28.65], [-7.07, 7.7, 27.44], [2.75, 6.78, 26.47], [-2.64, 3.52, 37.51], [1.22, 9.33, 35.3], [-1.16, 2.7, 34.17], [-2.59, 3.54, 33.01], [1.26, 9.35, 30.85], [-2.61, 3.52, 28.71], [-1.17, 2.7, 27.56], [1.18, 9.34, 26.44], [-4.2, 6.0, 37.51], [-4.07, 4.35, 35.3], [-2.71, 5.19, 34.17], [-4.15, 6.02, 33.01], [-4.02, 4.38, 30.85], [-4.16, 6.04, 28.72], [-2.73, 5.18, 27.59], [-4.05, 4.35, 26.4], [-4.51, 10.97, 37.51], [-4.38, 9.33, 35.3], [-3.02, 10.16, 34.17], [-4.46, 10.99, 33.01], [-4.33, 9.35, 30.85], [-4.48, 10.98, 28.66], [-3.01, 10.16, 27.53], [-4.31, 9.38, 26.34], [1.4, 6.0, 37.51], [1.53, 4.35, 35.3], [-4.57, 12.65, 34.17], [1.45, 6.02, 33.01], [1.57, 4.38, 30.85], [1.45, 6.03, 28.74], [-4.58, 12.64, 27.56], [1.48, 4.4, 26.47], [-0.16, 8.49, 37.51], [-0.03, 6.84, 35.3], [1.33, 7.67, 34.17], [-0.11, 8.51, 33.01], [0.02, 6.86, 30.85], [-0.1, 8.5, 28.71], [1.32, 7.65, 27.55], [-0.05, 6.8, 26.47], [-1.71, 10.97, 37.51], [-1.58, 9.33, 35.3], [-0.22, 10.16, 34.17], [-1.66, 10.99, 33.01], [-1.53, 9.35, 30.85], [-1.66, 10.99, 28.68], [-0.23, 10.15, 27.54], [-1.56, 9.31, 26.44]], "relaxed_positions_A": [[-1.73, 3.9, 7.29], [-3.83, 5.47, 8.11], [-0.02, 11.16, 9.42], [-1.88, 5.58, 9.42], [-1.91, 3.67, 10.71], [-3.68, 5.67, 11.58], [-1.86, 3.73, 13.46], [-3.73, 5.59, 14.31], [-3.73, 3.73, 15.61], [-1.86, 5.59, 15.61], [-1.86, 3.73, 16.91], [-3.73, 5.59, 17.76], [-1.61, 3.83, 19.57], [-3.78, 5.63, 20.49], [-0.2, 11.16, 21.5], [-1.94, 5.67, 21.69], [-2.3, 3.55, 24.27], [-4.18, 6.11, 25.1], [-1.73, 7.63, 7.29], [-3.83, 9.2, 8.11], [-3.74, 7.44, 9.42], [-1.88, 9.3, 9.42], [-1.91, 7.4, 10.71], [-3.68, 9.4, 11.58], [-1.86, 7.46, 13.46], [-3.73, 9.32, 14.31], [-3.73, 7.46, 15.61], [-1.86, 9.32, 15.61], [-1.86, 7.46, 16.91], [-3.73, 9.32, 17.76], [-2.09, 7.68, 19.64], [-3.76, 9.36, 20.47], [-3.79, 7.46, 21.89], [-1.9, 9.24, 21.95], [-1.95, 7.3, 23.07], [-4.2, 9.17, 24.36], [-1.73, 11.36, 7.29], [-3.83, 12.93, 8.11], [-3.74, 11.16, 9.42], [-1.88, 13.03, 9.42], [-1.91, 11.13, 10.71], [-3.68, 13.12, 11.58], [-1.86, 11.19, 13.46], [-3.73, 13.05, 14.31], [-3.73, 11.19, 15.61], [-1.86, 13.05, 15.61], [-1.86, 11.19, 16.91], [-3.73, 13.05, 17.76], [-2.23, 11.03, 19.61], [-3.84, 13.05, 20.53], [-3.78, 11.19, 21.95], [-5.61, 5.62, 21.86], [-1.77, 11.18, 23.02], [-3.24, 13.41, 25.1], [-5.46, 7.63, 7.29], [-0.1, 1.75, 8.11], [3.71, 7.44, 9.42], [-5.61, 9.3, 9.42], [-5.64, 7.4, 10.71], [0.05, 1.94, 11.58], [-5.59, 7.46, 13.46], [0.0, 1.86, 14.31], [0.0, 0.0, 15.61], [-5.59, 9.32, 15.61], [-5.59, 7.46, 16.91], [0.0, 1.86, 17.76], [-5.51, 7.58, 19.66], [-0.04, 1.95, 20.47], [-7.44, 7.53, 21.82], [-5.62, 9.34, 21.89], [-5.63, 7.53, 23.08], [0.4, 1.71, 24.35], [-5.46, 11.36, 7.29], [-0.1, 5.47, 8.11], [-0.02, 3.71, 9.42], [1.84, 5.58, 9.42], [1.82, 3.67, 10.71], [0.05, 5.67, 11.58], [-5.59, 11.19, 13.46], [0.0, 5.59, 14.31], [0.0, 3.73, 15.61], [1.86, 5.59, 15.61], [-5.59, 11.19, 16.91], [0.0, 5.59, 17.76], [-5.39, 11.26, 19.67], [-0.08, 5.51, 20.58], [0.07, 3.74, 21.77], [1.88, 5.68, 21.97], [1.77, 3.72, 23.1], [1.44, 5.97, 25.13], [2.0, 7.63, 7.29], [-0.1, 9.2, 8.11], [-0.02, 7.44, 9.42], [1.84, 9.3, 9.42], [1.82, 7.4, 10.71], [0.05, 9.4, 11.58], [1.86, 7.46, 13.46], [0.0, 9.32, 14.31], [0.0, 7.46, 15.61], [-1.86, 1.86, 15.61], [1.86, 7.46, 16.91], [0.0, 9.32, 17.76], [2.03, 7.2, 19.59], [-0.09, 9.28, 20.49], [-0.05, 7.46, 22.0], [1.81, 9.25, 21.54], [1.89, 7.71, 23.02], [-0.18, 8.28, 25.11], [-5.67, 8.48, 37.56], [-5.54, 6.83, 35.35], [-4.18, 7.66, 34.22], [-5.62, 8.5, 33.07], [-5.49, 6.85, 30.9], [-5.64, 8.5, 28.66], [-4.21, 7.68, 27.54], [-5.57, 6.77, 26.52], [0.24, 3.5, 37.56], [0.37, 1.86, 35.35], [-5.74, 10.15, 34.22], [0.28, 3.53, 33.07], [0.41, 1.88, 30.9], [0.28, 3.48, 28.73], [-5.75, 10.12, 27.5], [0.32, 1.88, 26.34], [-1.32, 5.99, 37.56], [-1.19, 4.34, 35.35], [0.17, 5.18, 34.22], [-1.27, 6.01, 33.07], [-1.14, 4.37, 30.9], [-1.29, 6.02, 28.75], [0.16, 5.15, 27.67], [-1.21, 4.37, 26.54], [-2.87, 8.48, 37.56], [-2.74, 6.83, 35.35], [-1.39, 7.66, 34.22], [-2.82, 8.5, 33.07], [-2.7, 6.85, 30.9], [-2.86, 8.49, 28.72], [-1.42, 7.66, 27.59], [-2.77, 6.76, 26.55], [-3.18, 13.45, 37.56], [-3.05, 11.8, 35.35], [-1.7, 12.63, 34.22], [-3.13, 13.47, 33.07], [-3.01, 11.82, 30.9], [-3.17, 13.49, 28.75], [-1.74, 12.63, 27.62], [-3.07, 11.76, 26.52], [2.72, 8.48, 37.56], [2.85, 6.83, 35.35], [-6.98, 7.66, 34.22], [-0.96, 1.04, 33.07], [2.9, 6.85, 30.9], [-0.97, 1.03, 28.7], [-7.01, 7.69, 27.53], [2.81, 6.77, 26.53], [-2.56, 3.5, 37.56], [1.3, 9.31, 35.35], [-1.07, 2.69, 34.22], [-2.51, 3.53, 33.07], [1.34, 9.34, 30.9], [-2.53, 3.5, 28.72], [-1.09, 2.67, 27.55], [1.25, 9.29, 26.48], [-4.11, 5.99, 37.56], [-3.98, 4.34, 35.35], [-2.63, 5.18, 34.22], [-4.07, 6.01, 33.07], [-3.94, 4.37, 30.9], [-4.1, 6.03, 28.75], [-2.66, 5.16, 27.63], [-4.03, 4.33, 26.48], [-4.42, 10.96, 37.56], [-4.3, 9.31, 35.35], [-2.94, 10.15, 34.22], [-4.38, 10.98, 33.07], [-4.25, 9.34, 30.9], [-4.41, 10.95, 28.71], [-2.96, 10.11, 27.58], [-4.28, 9.33, 26.34], [1.48, 5.99, 37.56], [1.61, 4.34, 35.35], [-4.49, 12.63, 34.22], [1.53, 6.01, 33.07], [1.66, 4.37, 30.9], [1.51, 6.01, 28.76], [-4.52, 12.61, 27.61], [1.54, 4.34, 26.54], [-0.07, 8.48, 37.56], [0.06, 6.83, 35.35], [1.41, 7.66, 34.22], [-0.03, 8.5, 33.07], [0.1, 6.85, 30.9], [-0.05, 8.48, 28.74], [1.38, 7.65, 27.6], [0.01, 6.77, 26.52], [-1.63, 10.96, 37.56], [-1.5, 9.31, 35.35], [-0.14, 10.15, 34.22], [-1.58, 10.98, 33.07], [-1.45, 9.34, 30.9], [-1.6, 10.97, 28.72], [-0.16, 10.13, 27.6], [-1.51, 9.33, 26.49]], "largest_force_eV_per_A": 0.098}, "notes_on_the_results": {"warnings": ["The joined cell has rearranged, moving an atom of F in BiOF by 1.9 Å, and another search could end elsewhere.", "The crystals have begun to react or mix, and the values include that. These atoms have lost at least half of their shortest bonds to their own crystal, and are bonded to the other: 1 Bi of BiOF (from O to V) and 1 F of BiOF (from Bi to V).", "The comparison with measurements had no search of the whole zone, and took every spin–orbit shift from r²SCAN, so it doesn't test how the edges of BiOF are found here."]}, "run_times": ["structure search with the learned potential PET-MAD and D3 (204 atoms): 758 s on 16 vCPUs (AMD EPYC).", "r²SCAN+rVV10 potentials and edges of a bulk crystal in our DFT code (6 atoms): 4 s on 16 vCPUs (AMD EPYC).", "HSE06 band edges of a bulk crystal in our DFT code (6 atoms): 6 s on 16 vCPUs (AMD EPYC).", "r²SCAN+rVV10 relaxation of a slab in our DFT code, 5 runs (96 to 204 atoms): 38 to 1,186 s each on 16 vCPUs (AMD EPYC, Intel Xeon).", "r²SCAN+rVV10 single point of a slab in our DFT code, 2 runs (204 atoms): 260 to 313 s each on 60 vCPUs (AMD EPYC, Intel Xeon).", "r²SCAN+rVV10 single point of a slab in our DFT code, 3 runs (96 to 108 atoms): 97 to 109 s each on 16 vCPUs (AMD EPYC, Intel Xeon).", "HSE06 band edges of BiOF, at listed points and over the zone, in our DFT code (6 atoms): 12 s on 16 vCPUs (AMD EPYC).", "HSE06 band edges of BiOF over the zone, without and with spin–orbit coupling, each started from r²SCAN, in our DFT code (6 atoms): 38 s on 16 vCPUs (Intel Xeon)."]}